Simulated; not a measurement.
{"material": "P6₃/mmc MnSb(10-10) on P-4m2 AlInP₂(100) [zincblende (110)]", "family": "metals on semiconductors and insulators", "design": {"substrate": "AlInP2", "film": "MnSb", "fit": 1}, "method": "One abrupt interface between two stoichiometric slabs in vacuum, at 0 K, with the film strained to the substrate. Indices are on the axes of each space group's standard setting. Each crystal was relaxed beforehand in r²SCAN+rVV10 in VASP. The learned potential PET-MAD ranked its faces and endings, and with D3 chose the arrangement, and but for magnetic metals and some other magnets set the film's thinning and inner displacements and each slab's far face, which DFT holds as they are. r²SCAN+rVV10 in our DFT code (PAW, 480 eV, dipole correction) relaxed up to 6 Å on each side of the interface, and the same atoms of each slab alone, for up to three pairs of endings. The values are those of the pair with the highest work of separation less the cost of its two cuts, which is the potential's less what the bare slabs gain in DFT. Band edges are those of the unstrained bulk crystals in HSE06, plus any spin–orbit shift from r²SCAN in VASP, lined up by the atoms' potentials in each slab's middle, and followed to the interface along any field there.", "check_against_measurements": {"summary": "The barriers were compared with published measurements on 249 pairs, whatever face was measured and with a pair's two barriers related by its measured gap, and were 0.45 eV off for electrons and 0.53 for holes (root mean square), with the largest misses on wide gaps. Their differences between two substrates under one metal beat predicting none, though for electrons only narrowly without the gaps of over 5 eV, but those between two metals on one substrate didn't: they were 0.44 eV off against 0.38, though 70% of those measured at 0.2 eV or more had the right sign. The works were compared with those of 62 pairs, mostly from liquid drops on ceramics or glass and then raised by 28% (the median by which the solid metals' calculated surface energies exceed their liquids' measured surface tensions), and were 0.76 J/m² too high on average, most of all on nitrides, SiC and diamond, and their differences were worse than predicting none (1.04 against 0.54 J/m²). The dipole is unchecked. Where two metals' barriers were calculated to differ by 0.65 eV or more, the measured difference was typically a third of that, so a ranking of metals is the calculation's, and may not hold in real contacts. The 25 electron barriers that were calculated at 0.6 eV or less, with 1.5 eV or more for holes, were 0.5 eV too low on average. About a fifth of the library was added after this comparison: most of its magnets, ordered alloys and semimetals, every crystal of over 24 atoms, and those with Pr, Nd or a noble gas. Eleven electron barriers with those metals, seven of them Cr's, were then 0.77 eV off, or 0.43 without Cr on BN, which was 2.2 eV too low. Three more were stopped unfinished.", "properties": {"electron barrier": {"bar": "missed, with an error in a change of substrate of 0.63 eV, against a bar of 0.40 and 1.31 for predicting no change", "least_change_taken_as_resolved": "0.65 eV"}, "hole barrier": {"bar": "missed, with an error in a change of substrate of 0.80 eV, against a bar of 0.40 and 1.71 for predicting no change", "least_change_taken_as_resolved": "0.8 eV"}}, "failed": {"a barrier's change between two metals on one substrate": "an error of 0.44 eV, against a bar of 0.40 and 0.38 for predicting no change", "work of separation": "an error in a change of 1.04 J/m², against a bar of 0.45 and 0.54 for predicting no change"}}, "known_limit": "Against measurements of liquid metals on crystals with a gap, this method's works of separation did worse than predicting no change. They are those of ideal, clean faces, and can be many times the measured ones, above all on diamond, SiC and nitrides.", "warnings": ["r²SCAN often makes a magnetic metal's moments too large, as it may MnSb's.", "Under this face, AlInP₂'s ordered cell has planes with unlike shares of In and Al, where a random alloy's are alike. So its bare levels and the values belong to this ordering and ending, and needn't be the alloy's.", "AlInP₂ is a small ordered cell, which stands for a crystal whose mixed atoms are usually disordered. Its gap and band edges may differ from a random one's by a few tenths of an eV.", "Nothing tests how far the two crystals would react in time, or whether this interface could be grown. Other faces, endings or oxygen contents can give very different values."], "substrate": {"formula": "AlInP2", "space_group": "P-4m2", "lattice_lengths_A": [4.0, 4.0, 5.688], "face": "(100)", "cells_in_the_ending": 1, "outer_planes_before_relaxing": "AlP, InP at 2.0 Å", "on_the_relaxed_bare_face": "each element's outermost atom lies at a depth of 0.0 Å for P, 0.7 Å for Al and 2.1 Å for In", "hse06_gap_eV": 2.19, "r2scan_rvv10_gap_without_spin_orbit_coupling_eV": 1.84, "spin_orbit_coupling_included": true, "bare_ionisation_energy_eV": 5.96, "bare_electron_affinity_eV": 3.77}, "film": {"formula": "MnSb", "space_group": "P6_3/mmc", "lattice_lengths_A": [4.125, 4.125, 5.763], "face": "(10-10)", "cells_in_the_ending": 1, "outer_planes_before_relaxing": "Sb, Mn₂ at 1.2 Å, Sb at 2.4 Å", "on_the_relaxed_bare_face": "each element's outermost atom lies at a depth of 0.0 Å for Sb and 1.3 Å for Mn", "note": "The lattice lengths are the unstrained crystal's, and the bare levels the strained film's.", "bare_work_function_eV": 4.69}, "fit": "1 cell of MnSb(10-10) on 1 of AlInP₂(100), with [1-210] along [010], in 22.7 Å² and 36 atoms; the film is strained by −1.3% and −3.0% in the plane and +2.4% along its normal", "values": {"electron_barrier_eV": 0.98, "hole_barrier_eV": 1.21, "work_of_separation_J_per_m2": 1.36, "shortest_distance_across_A": 2.55, "interface_dipole_eV": -0.07}, "standard_errors": {}, "definitions": {"electron_barrier_eV": "The substrate's conduction edge less the Fermi level.", "hole_barrier_eV": "The Fermi level less the substrate's valence edge.", "work_of_separation_J_per_m2": "The energy to part the interface into two relaxed slabs, with the film still strained.", "shortest_distance_across_A": "The shortest distance between an atom of the substrate and one of the film.", "interface_dipole_eV": "How far joining raises the film's levels against the substrate's, from where a common vacuum level puts them."}, "search": ["the learned potential PET-MAD, with D3's dispersion, relaxed 32 placings of 2 pairs of endings, and has a work of separation of 1.92 J/m² for this one", "AlInP₂ ends, before relaxing and in one cell of its face, in AlP, InP at 2.0 Å", "MnSb ends, before relaxing and in one cell of its face, in Sb, Mn₂ at 1.2 Å, Sb at 2.4 Å", "AlInP₂'s indices are on its ordered cell's axes, and its (100) is the (110) face of its parent zincblende", "the potential has no spin, and was given V in place of Mn", "in the search, magnetic MnSb kept its bulk's structure throughout"], "other_endings": ["in the same DFT with AlInP₂ ending in InP, AlP at 2.0 Å, which ranks 0.25 J/m² behind: electron barrier 1.19 eV, hole barrier 1.00 eV, dipole −0.09 eV and work of separation 1.12 J/m², with a bare ionisation energy of 5.78 eV for AlInP₂ and Sb–P nearest across (its joined cell's furthest atom, of In, moved 0.40 Å)"], "bonding": "shortest distance across 2.55 Å (Mn–P, the film's atom first); contacts within 1.17 times their covalent radii and 0.7 Å of both atoms' shortest: Mn–P 4.4 per nm² at 2.55 Å, Sb–Al 4.4 per nm² at 2.65 Å", "magnetism": ["bulk MnSb is ferromagnetic, with 3.8 µB on Mn and 3.7 µB for each formula unit, which came lowest from 6 collinear starts in VASP's r²SCAN before it was relaxed, by 80 meV for each magnetic atom; longer and non-collinear orders weren't tried, and the real crystal's may differ", "in our DFT code's spheres, which differ from VASP's, its magnetic atoms nearest the interface have 3.7 to 3.8 µB on Mn, against 3.9 µB on Mn at the bare face; inside the slab they have 3.7 µB on Mn", "with spins started as in the bulk, the joined cell has 29.2 µB, and its parts 29.2"], "moments_of_the_structures_atoms_bohr_magnetons": [0.0, 0.0, 0.0, 0.0, 0.0, 0.0, 0.0, 0.0, 0.0, 0.0, 0.0, 0.0, 0.0, 0.0, 0.0, 0.01, 0.01, 0.01, 0.01, -0.01, -0.2, 3.92, 3.92, -0.16, -0.17, 3.72, 3.72, -0.17, -0.16, 3.73, 3.7, -0.17, -0.15, 3.76, 3.69, -0.12], "structure": {"cell_A": [[4.0, 0.0, 0.0], [0.0, 5.688, 0.0], [0.0, 0.0, 46.08]], "symbols": "In P Al P In P Al P In P Al P In P Al P In P Al P Sb Mn Mn Sb Sb Mn Mn Sb Sb Mn Mn Sb Sb Mn Mn Sb", "substrate_atoms": 20, "positions_from_the_learned_potential_A": [[3.99, 5.27, 7.16], [1.99, 3.94, 6.58], [2.0, 2.82, 8.67], [4.0, 1.53, 8.72], [0.0, 5.67, 10.76], [2.0, 4.11, 10.71], [2.0, 2.84, 12.73], [0.0, 1.55, 12.73], [0.0, 0.0, 14.73], [2.0, 4.14, 14.73], [2.0, 2.84, 16.73], [0.0, 1.55, 16.73], [0.0, 0.0, 18.73], [2.0, 4.14, 18.73], [2.0, 2.82, 20.67], [4.0, 1.53, 20.79], [3.99, 0.03, 22.87], [1.99, 4.15, 22.62], [1.99, 2.73, 24.5], [3.99, 1.59, 25.1], [3.99, 1.94, 39.5], [1.99, 3.36, 38.28], [1.99, 0.51, 38.28], [3.99, 4.78, 37.06], [1.99, 1.94, 35.84], [3.99, 3.36, 34.62], [3.99, 0.51, 34.62], [1.99, 4.78, 33.4], [3.99, 1.94, 32.18], [1.99, 3.36, 30.97], [1.99, 0.51, 30.97], [3.99, 4.78, 29.75], [1.99, 1.94, 28.53], [3.99, 3.36, 27.31], [3.99, 0.51, 27.31], [1.99, 4.78, 26.09]], "relaxed_positions_A": [[3.99, 5.27, 7.16], [1.99, 3.94, 6.58], [2.0, 2.82, 8.67], [4.0, 1.53, 8.72], [0.0, 5.67, 10.76], [2.0, 4.11, 10.71], [2.0, 2.84, 12.73], [0.0, 1.55, 12.73], [0.0, 0.0, 14.73], [2.0, 4.14, 14.73], [2.0, 2.84, 16.73], [0.0, 1.55, 16.73], [0.0, 0.0, 18.73], [2.0, 4.14, 18.73], [2.0, 2.83, 20.69], [4.0, 1.53, 20.78], [4.0, 0.03, 22.87], [2.0, 4.17, 22.64], [2.0, 2.79, 24.54], [4.0, 1.55, 24.98], [4.0, 1.88, 39.59], [2.0, 3.3, 38.37], [2.0, 0.46, 38.37], [4.0, 4.73, 37.16], [2.0, 1.88, 35.94], [4.0, 3.3, 34.72], [4.0, 0.46, 34.72], [2.0, 4.73, 33.5], [4.0, 1.88, 32.28], [2.0, 3.3, 31.07], [2.0, 0.45, 31.1], [4.0, 4.74, 29.83], [2.0, 1.85, 28.68], [4.0, 3.26, 27.49], [4.0, 0.47, 27.29], [2.0, 4.66, 26.41]], "largest_force_eV_per_A": 0.063}, "run_times": ["structure search with the learned potential PET-MAD and D3 (36 atoms): 92 s on 16 vCPUs (AMD EPYC).", "r²SCAN+rVV10 potentials and edges of a bulk crystal in our DFT code (4 atoms): 5 s on 16 vCPUs (AMD EPYC).", "HSE06 band edges of a bulk crystal in our DFT code (4 atoms): 7 s on 16 vCPUs (AMD EPYC).", "r²SCAN+rVV10 relaxation of a slab in our DFT code, 5 runs (16 to 36 atoms): 21 to 550 s each on 16 vCPUs (AMD EPYC, Intel Xeon).", "r²SCAN+rVV10 single point of a slab in our DFT code, 5 runs (16 to 36 atoms): 10 to 219 s each on 16 vCPUs (AMD EPYC, Intel Xeon)."]}